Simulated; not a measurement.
{"material": "I4/mmm Y₂BiO₂(101) on P6₃mc MgTe(10-10)", "family": "metals on semiconductors and insulators", "design": {"substrate": "MgTe", "film": "Y2BiO2", "fit": 1}, "method": "One abrupt interface between two stoichiometric slabs in vacuum, at 0 K, with the film strained to the substrate. Indices are on the axes of each space group's standard setting. Each crystal was relaxed beforehand in r²SCAN+rVV10 in VASP. The learned potential PET-MAD ranked its faces and endings, and with D3 chose the arrangement, and but for magnetic metals and some other magnets set the film's thinning and inner displacements and each slab's far face, which DFT holds as they are. r²SCAN+rVV10 in our DFT code (PAW, 480 eV, dipole correction) relaxed up to 6 Å on each side of the interface, and the same atoms of each slab alone, for up to three pairs of endings. The values are those of the pair with the highest work of separation less the cost of its two cuts, which is the potential's less what the bare slabs gain in DFT. Band edges are those of the unstrained bulk crystals in HSE06, plus any spin–orbit shift from r²SCAN in VASP, lined up by the atoms' potentials in each slab's middle, and followed to the interface along any field there.", "check_against_measurements": {"summary": "The barriers were compared with published measurements on 249 pairs, whatever face was measured and with a pair's two barriers related by its measured gap, and were 0.45 eV off for electrons and 0.53 for holes (root mean square), with the largest misses on wide gaps. Their differences between two substrates under one metal beat predicting none, though for electrons only narrowly without the gaps of over 5 eV, but those between two metals on one substrate didn't: they were 0.44 eV off against 0.38, though 70% of those measured at 0.2 eV or more had the right sign. The works were compared with those of 62 pairs, mostly from liquid drops on ceramics or glass and then raised by 28% (the median by which the solid metals' calculated surface energies exceed their liquids' measured surface tensions), and were 0.76 J/m² too high on average, most of all on nitrides, SiC and diamond, and their differences were worse than predicting none (1.04 against 0.54 J/m²). The dipole is unchecked. Where two metals' barriers were calculated to differ by 0.65 eV or more, the measured difference was typically a third of that, so a ranking of metals is the calculation's, and may not hold in real contacts. The 25 electron barriers that were calculated at 0.6 eV or less, with 1.5 eV or more for holes, were 0.5 eV too low on average. About a fifth of the library was added after this comparison: most of its magnets, ordered alloys and semimetals, every crystal of over 24 atoms, and those with Pr, Nd or a noble gas. Eleven electron barriers with those metals, seven of them Cr's, were then 0.77 eV off, or 0.43 without Cr on BN, which was 2.2 eV too low. Three more were stopped unfinished.", "properties": {"electron barrier": {"bar": "missed, with an error in a change of substrate of 0.63 eV, against a bar of 0.40 and 1.31 for predicting no change", "least_change_taken_as_resolved": "0.65 eV"}, "hole barrier": {"bar": "missed, with an error in a change of substrate of 0.80 eV, against a bar of 0.40 and 1.71 for predicting no change", "least_change_taken_as_resolved": "0.8 eV"}}, "failed": {"a barrier's change between two metals on one substrate": "an error of 0.44 eV, against a bar of 0.40 and 0.38 for predicting no change", "work of separation": "an error in a change of 1.04 J/m², against a bar of 0.45 and 0.54 for predicting no change"}}, "known_limit": "Against measurements of liquid metals on crystals with a gap, this method's works of separation did worse than predicting no change. They are those of ideal, clean faces, and can be many times the measured ones, above all on diamond, SiC and nitrides.", "warnings": ["Nothing tests how far the two crystals would react in time, or whether this interface could be grown. Other faces, endings or oxygen contents can give very different values."], "caution": "Some of these results are doubtful; see the notes after them.", "substrate": {"formula": "MgTe", "space_group": "P6_3mc", "lattice_lengths_A": [4.554, 4.554, 7.436], "face": "(10-10)", "cells_in_the_ending": 1, "outer_planes_before_relaxing": "MgTe, MgTe at 1.3 Å", "on_the_relaxed_bare_face": "each element's outermost atom lies at a depth of 0.0 Å for Te and 0.9 Å for Mg", "hse06_gap_eV": 3.11, "r2scan_rvv10_gap_without_spin_orbit_coupling_eV": 3.15, "spin_orbit_coupling_included": true, "bare_ionisation_energy_eV": 6.28, "bare_electron_affinity_eV": 3.17}, "film": {"formula": "Y2BiO2", "space_group": "I4/mmm", "lattice_lengths_A": [3.855, 3.855, 13.401], "face": "(101)", "cells_in_the_ending": 1, "outer_planes_before_relaxing": "Y, O at 0.3 Å, Bi at 1.2 Å, O at 2.2 Å", "on_the_relaxed_bare_face": "each element's outermost atom lies at a depth of 0.0 Å for Y, 0.0 Å for O and 0.9 Å for Bi", "note": "The lattice lengths are the unstrained crystal's, and the bare levels the strained film's.", "bare_work_function_eV": 2.97}, "fit": "4 cells of Y₂BiO₂(101) on 3 of MgTe(10-10), with [010] along [0001], in 101.6 Å² and 140 atoms; the film is strained by −2.0% and −3.6% in the plane and +3.0% along its normal", "values": {"electron_barrier_eV": 1.93, "hole_barrier_eV": 1.19, "work_of_separation_J_per_m2": 0.83, "shortest_distance_across_A": 1.95, "interface_dipole_eV": -2.12}, "standard_errors": {"work_of_separation_J_per_m2": 0.06, "electron_barrier_eV": 0.26, "hole_barrier_eV": 0.26, "interface_dipole_eV": 0.05, "shortest_distance_across_A": 0.01}, "definitions": {"electron_barrier_eV": "The substrate's conduction edge less the Fermi level.", "hole_barrier_eV": "The Fermi level less the substrate's valence edge.", "work_of_separation_J_per_m2": "The energy to part the interface into two relaxed slabs, with the film still strained.", "shortest_distance_across_A": "The shortest distance between an atom of the substrate and one of the film.", "interface_dipole_eV": "How far joining raises the film's levels against the substrate's, from where a common vacuum level puts them.", "standard_errors": "Rough allowances for tied endings, a field in a slab, charge in r²SCAN's bands or a semimetal's gap on the k-mesh. They aren't statistical, and leave out the method's own error."}, "search": ["the learned potential PET-MAD, with D3's dispersion, relaxed 48 placings of 3 pairs of endings, and has a work of separation of 0.82 J/m² for this one", "MgTe ends, before relaxing and in one cell of its face, in MgTe, MgTe at 1.3 Å", "Y₂BiO₂ ends, before relaxing and in one cell of its face, in Y, O at 0.3 Å, Bi at 1.2 Å, O at 2.2 Å"], "other_endings": ["in the same DFT with Y₂BiO₂ ending in O, Y at 0.3 Å, Y at 1.5 Å, O at 1.9 Å, which ranks 0.02 J/m² behind: electron barrier 1.40 eV, hole barrier 1.72 eV, dipole −2.22 eV and work of separation 0.71 J/m², with a bare work function of 2.34 eV for Y₂BiO₂ and O–Mg nearest across (its joined cell's furthest atom, of O, moved 1.23 Å; less sure, for a rearranged joined cell)", "in the same DFT with Y₂BiO₂ ending in Bi, O at 0.9 Å, Y at 1.2 Å, Y at 2.5 Å, which ranks 0.20 J/m² behind: electron barrier 1.32 eV, hole barrier 1.79 eV, dipole −1.11 eV and work of separation 0.51 J/m², with a bare work function of 3.38 eV for Y₂BiO₂ and O–Mg nearest across (its joined cell's furthest atom, of Bi, moved 1.08 Å)", "another pair of endings ties with the first, in this ranking or in the potential's alone, so its values could have come first"], "bonding": "shortest distance across 1.95 Å (O–Mg, the film's atom first); contacts within 1.17 times their covalent radii and 0.7 Å of both atoms' shortest: O–Mg 2.0 per nm² at 1.95–2.00 Å, Bi–Mg 1.0 per nm² at 3.03 Å, Y–Te 4.9 per nm² at 3.15–3.28 Å, Y–Mg 2.0 per nm² at 3.66–3.83 Å", "structure": {"cell_A": [[0.0, 7.436, 0.0], [-13.663, 0.0, 0.0], [0.0, 0.0, 48.0]], "symbols": "Mg Te Mg Te Mg Te Mg Te Mg Te Mg Te Mg Te Mg Te Mg Te Mg Te Mg Te Mg Te Mg Te Mg Te Mg Te Mg Te Mg Te Mg Te Mg Te Mg Te Mg Te Mg Te Mg Te Mg Te Mg Te Mg Te Mg Te Mg Te Mg Te Mg Te Y O Bi O Y Y O Bi O Y Y O Bi O Y Y O Bi O Y Y O Bi O Y Y O Bi O Y Y O Bi O Y Y O Bi O Y Y O Bi O Y Y O Bi O Y Y O Bi O Y Y O Bi O Y Y O Bi O Y Y O Bi O Y Y O Bi O Y Y O Bi O Y", "substrate_atoms": 60, "positions_from_the_learned_potential_A": [[-4.55, 6.94, 8.26], [-4.56, 4.42, 7.4], [-6.83, 3.75, 8.82], [-6.83, 0.88, 8.95], [-6.83, 7.42, 11.62], [-6.83, 4.64, 11.52], [-9.11, 3.74, 12.87], [-9.11, 0.95, 12.87], [-4.55, 0.02, 15.5], [-4.55, 4.66, 15.5], [-6.83, 3.74, 16.81], [-6.83, 0.95, 16.81], [-6.83, 0.02, 19.44], [-6.83, 4.66, 19.44], [-9.1, 3.81, 20.91], [-9.14, 1.01, 20.66], [-4.67, 7.42, 23.27], [-4.71, 4.66, 23.56], [-5.92, 3.12, 25.92], [-6.93, 1.2, 24.18], [-13.66, 6.94, 8.26], [-0.0, 4.42, 7.4], [-2.28, 3.75, 8.82], [-2.27, 0.88, 8.95], [-2.28, 7.42, 11.62], [-2.28, 4.64, 11.52], [-4.55, 3.74, 12.87], [-4.55, 0.95, 12.87], [-0.0, 0.02, 15.5], [-0.0, 4.66, 15.5], [-2.28, 3.74, 16.81], [-2.28, 0.95, 16.81], [-2.28, 0.02, 19.44], [-2.28, 4.66, 19.44], [-4.59, 3.76, 20.87], [-4.55, 0.97, 20.67], [-13.57, 0.21, 23.35], [-13.38, 4.86, 23.13], [-2.1, 4.25, 24.21], [-2.34, 1.2, 24.28], [-9.11, 6.94, 8.26], [-9.11, 4.42, 7.4], [-11.39, 3.75, 8.82], [-11.38, 0.88, 8.95], [-11.39, 7.42, 11.62], [-11.39, 4.64, 11.52], [-13.66, 3.74, 12.87], [-13.66, 0.95, 12.87], [-9.11, 0.02, 15.5], [-9.11, 4.66, 15.5], [-11.39, 3.74, 16.81], [-11.39, 0.95, 16.81], [-11.39, 0.02, 19.44], [-11.39, 4.66, 19.44], [-13.65, 3.73, 20.63], [-13.64, 0.98, 20.7], [-9.22, 7.41, 23.21], [-9.04, 4.68, 23.67], [-11.46, 3.69, 24.75], [-11.29, 0.89, 24.86], [-10.11, 6.71, 40.59], [-11.14, 4.85, 40.6], [-7.6, 4.85, 39.48], [-10.78, 6.71, 38.6], [-5.07, 6.7, 38.39], [-9.27, 6.71, 36.94], [-10.43, 4.85, 36.68], [-6.69, 4.84, 35.74], [-9.78, 6.7, 34.79], [-10.9, 4.86, 34.49], [-8.25, 6.68, 33.16], [-9.37, 4.83, 32.86], [-5.66, 4.83, 31.99], [-8.7, 6.72, 30.95], [-9.82, 4.85, 30.67], [-7.21, 6.75, 29.27], [-8.28, 4.84, 29.04], [-4.67, 4.86, 28.12], [-7.85, 6.73, 27.12], [-8.8, 4.89, 26.91], [-3.28, 4.85, 40.59], [-4.31, 2.99, 40.6], [-0.77, 2.99, 39.48], [-3.95, 4.85, 38.6], [-11.9, 4.85, 38.39], [-2.43, 4.85, 36.94], [-3.6, 2.99, 36.68], [-13.52, 2.98, 35.74], [-2.95, 4.84, 34.79], [-4.07, 3.0, 34.49], [-1.42, 4.82, 33.16], [-2.54, 2.97, 32.86], [-12.43, 2.9, 31.87], [-1.96, 4.82, 31.03], [-3.06, 2.95, 30.68], [-0.29, 4.8, 29.64], [-1.41, 3.05, 29.06], [-11.54, 3.48, 27.76], [-1.74, 4.72, 26.07], [-2.17, 2.85, 27.05], [-10.11, 2.99, 40.59], [-11.14, 1.13, 40.6], [-7.6, 1.13, 39.48], [-10.78, 2.99, 38.6], [-5.07, 2.99, 38.39], [-9.27, 2.99, 36.94], [-10.43, 1.13, 36.68], [-6.69, 1.12, 35.74], [-9.78, 2.99, 34.79], [-10.9, 1.14, 34.49], [-8.25, 2.96, 33.16], [-9.37, 1.12, 32.86], [-5.65, 1.11, 31.95], [-8.7, 2.98, 30.96], [-9.83, 1.14, 30.66], [-7.15, 3.01, 29.35], [-8.36, 1.21, 28.96], [-4.68, 1.11, 28.05], [-7.6, 3.09, 26.99], [-8.7, 1.18, 26.78], [-3.28, 1.13, 40.59], [-4.31, 6.71, 40.6], [-0.77, 6.71, 39.48], [-3.95, 1.13, 38.6], [-11.9, 1.13, 38.39], [-2.43, 1.13, 36.94], [-3.6, 6.7, 36.68], [-13.52, 6.7, 35.74], [-2.95, 1.13, 34.79], [-4.07, 6.71, 34.49], [-1.42, 1.11, 33.16], [-2.54, 6.69, 32.86], [-12.43, 6.71, 31.91], [-1.92, 1.08, 30.92], [-3.07, 6.67, 30.67], [-0.39, 1.05, 29.29], [-1.49, 6.51, 29.01], [-11.52, 6.57, 28.36], [-1.0, 1.06, 27.25], [-2.15, 6.68, 26.92]], "relaxed_positions_A": [[-4.55, 6.94, 8.26], [-4.56, 4.42, 7.4], [-6.83, 3.75, 8.82], [-6.83, 0.88, 8.95], [-6.83, 7.42, 11.62], [-6.83, 4.64, 11.52], [-9.11, 3.74, 12.87], [-9.11, 0.95, 12.87], [-4.55, 0.02, 15.5], [-4.55, 4.66, 15.5], [-6.83, 3.74, 16.81], [-6.83, 0.95, 16.81], [-6.83, 0.02, 19.44], [-6.83, 4.66, 19.44], [-9.1, 3.82, 20.93], [-9.13, 1.02, 20.66], [-4.64, 7.43, 23.29], [-4.72, 4.66, 23.58], [-5.99, 3.12, 25.94], [-6.9, 1.12, 24.28], [-13.66, 6.94, 8.26], [-0.0, 4.42, 7.4], [-2.28, 3.75, 8.82], [-2.27, 0.88, 8.95], [-2.28, 7.42, 11.62], [-2.28, 4.64, 11.52], [-4.55, 3.74, 12.87], [-4.55, 0.95, 12.87], [0.0, 0.02, 15.5], [0.0, 4.66, 15.5], [-2.28, 3.74, 16.81], [-2.28, 0.95, 16.81], [-2.28, 0.02, 19.44], [-2.28, 4.66, 19.44], [-4.58, 3.77, 20.88], [-4.55, 0.97, 20.69], [-13.55, 0.22, 23.36], [-13.41, 4.88, 23.13], [-2.11, 4.26, 24.28], [-2.32, 1.19, 24.37], [-9.11, 6.94, 8.26], [-9.11, 4.42, 7.4], [-11.39, 3.75, 8.82], [-11.38, 0.88, 8.95], [-11.39, 7.42, 11.62], [-11.39, 4.64, 11.52], [-13.66, 3.74, 12.87], [-13.66, 0.95, 12.87], [-9.11, 0.02, 15.5], [-9.11, 4.66, 15.5], [-11.39, 3.74, 16.81], [-11.39, 0.95, 16.81], [-11.39, 0.02, 19.44], [-11.39, 4.66, 19.44], [-13.65, 3.74, 20.63], [-13.65, 0.98, 20.71], [-9.18, 7.43, 23.21], [-9.02, 4.69, 23.7], [-11.47, 3.71, 24.68], [-11.27, 0.93, 24.8], [-10.12, 6.67, 40.69], [-11.15, 4.82, 40.7], [-7.6, 4.82, 39.57], [-10.79, 6.67, 38.69], [-5.08, 6.67, 38.48], [-9.27, 6.67, 37.04], [-10.44, 4.81, 36.78], [-6.69, 4.81, 35.83], [-9.79, 6.67, 34.89], [-10.91, 4.82, 34.58], [-8.26, 6.65, 33.26], [-9.37, 4.8, 32.95], [-5.66, 4.81, 32.06], [-8.73, 6.69, 31.04], [-9.86, 4.83, 30.77], [-7.28, 6.72, 29.33], [-8.35, 4.81, 29.11], [-4.66, 4.74, 28.3], [-7.87, 6.71, 27.19], [-8.85, 4.89, 26.96], [-3.28, 4.82, 40.69], [-4.32, 2.96, 40.7], [-0.77, 2.96, 39.57], [-3.96, 4.81, 38.69], [-11.91, 4.81, 38.48], [-2.44, 4.81, 37.04], [-3.61, 2.95, 36.78], [-13.52, 2.95, 35.83], [-2.96, 4.81, 34.89], [-4.08, 2.96, 34.58], [-1.42, 4.79, 33.26], [-2.54, 2.94, 32.95], [-12.45, 2.88, 32.05], [-1.92, 4.79, 31.12], [-3.01, 2.92, 30.77], [-0.23, 4.79, 29.74], [-1.37, 3.03, 29.16], [-11.65, 3.45, 27.7], [-1.74, 4.72, 26.14], [-2.07, 2.83, 27.12], [-10.12, 2.96, 40.69], [-11.15, 1.1, 40.7], [-7.6, 1.1, 39.57], [-10.79, 2.96, 38.69], [-5.08, 2.95, 38.48], [-9.27, 2.96, 37.04], [-10.44, 1.1, 36.78], [-6.69, 1.09, 35.83], [-9.79, 2.95, 34.89], [-10.91, 1.11, 34.58], [-8.26, 2.93, 33.26], [-9.37, 1.08, 32.95], [-5.66, 1.08, 32.03], [-8.76, 2.95, 31.05], [-9.87, 1.09, 30.77], [-7.24, 2.98, 29.41], [-8.42, 1.18, 29.03], [-4.66, 1.18, 28.19], [-7.65, 3.07, 27.05], [-8.75, 1.15, 26.83], [-3.28, 1.1, 40.69], [-4.32, 6.67, 40.7], [-0.77, 6.68, 39.57], [-3.96, 1.1, 38.69], [-11.91, 1.1, 38.48], [-2.44, 1.1, 37.04], [-3.61, 6.67, 36.78], [-13.52, 6.67, 35.83], [-2.96, 1.09, 34.89], [-4.08, 6.68, 34.58], [-1.42, 1.07, 33.26], [-2.54, 6.66, 32.95], [-12.48, 6.67, 32.17], [-1.89, 1.05, 31.02], [-3.03, 6.64, 30.76], [-0.35, 1.01, 29.39], [-1.45, 6.48, 29.1], [-11.5, 6.51, 28.29], [-0.94, 1.03, 27.35], [-2.08, 6.67, 26.99]], "largest_force_eV_per_A": 0.05}, "notes_on_the_results": {"warnings": ["The joined cell has rearranged, moving an atom of Mg in MgTe by 1.6 Å and an atom of O in Y₂BiO₂ by 1.4 Å, and another search could end elsewhere."]}, "run_times": ["structure search with the learned potential PET-MAD and D3 (140 atoms): 266 s on 16 vCPUs (AMD EPYC).", "r²SCAN+rVV10 potentials and edges of a bulk crystal in our DFT code (4 atoms): 13 s on 16 vCPUs (AMD EPYC).", "HSE06 band edges of a bulk crystal in our DFT code (4 atoms): 11 s on 16 vCPUs (AMD EPYC).", "r²SCAN+rVV10 relaxation of a slab in our DFT code, 7 runs (60 to 140 atoms): 46 to 858 s each on 16 vCPUs (AMD EPYC, Intel Xeon).", "r²SCAN+rVV10 single point of a slab in our DFT code, 7 runs (60 to 140 atoms): 34 to 670 s each on 16 vCPUs (AMD EPYC, Intel Xeon)."]}